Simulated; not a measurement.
{"title": "In dissolved in Ti₂AlN", "series": ["Guests in Ti₂AlN, between the sites", "Guests in Ti₂AlN, on the Al site", "Guests in Ti₂AlN, on the N site", "Guests in Ti₂AlN, on the Ti site", "In in conducting nitrides, between the sites", "In in conducting nitrides, on a metal's site", "In in conducting nitrides, on a non-metal's site"], "method": "Plane-wave PAW DFT in our DFT code, in a neutral periodic cell of the ideal crystal, of fixed size, at 0 K, with no zero-point energy or spin–orbit coupling. The learned potential PET-OMat-S 1.0 proposed starting structures, and gives none of the values. r²SCAN relaxed them with quicker settings: a 2×2×2 k-mesh, a smearing of 0.2 eV, coarser grids, larger cores for a host's late metals, and plane waves that fade out around 390 eV. r²SCAN's energies are single points at those structures, on a 6×6×5 mesh (interpolated from a coarser one) with that cutoff at 510 eV and a search for lower electronic and magnetic states, and are extrapolated from a smearing of 0.1 eV to none. PBEsol, RPBE and optB86b-vdW gave single points on the coarse mesh, with spin only where r²SCAN has moments and with those structures stretched to each one's own lattice, and take r²SCAN's correction for the mesh.", "definitions": "A solution energy is that of putting one guest atom in the crystal, and is positive where that costs energy. The guest comes from body-centred tetragonal In. A removed host atom joins its own pure element (hexagonal close-packed Ti; face-centred cubic Al; N₂ gas), so energies for different sites aren't for one equilibrium. A relaxation volume is by how much the defect would swell the crystal at a fixed shape (which the bulk modulus also assumes), from the cell's pressure. The strain energy is roughly what that swelling would take off the solution energy, and hasn't been taken off.", "known_errors": "These solution energies haven't been checked against measurements. In tests, a final mesh 1.6 times as dense moved 9 solution energies by 0.03 eV on average (0.9% of their size, and 0.06 eV at most). Cells of twice the size moved 15 solution energies by 0.05 eV on average (1.4% of their size, and 0.19 eV at most). VASP in our DFT code's place moved 9 solution energies by 0.01 eV on average (0.3% of their size, and 0.03 eV at most).", "host": {"name": "Ti₂AlN", "structure": "layered MAX phase", "space_group": "P6_3/mmc (194)", "r²SCAN lattice constants, Å": [2.977, 2.977, 13.621], "r²SCAN bulk modulus, GPa": 167, "supercell": "128 sites, at least 11.91 Å from their images", "formation energy, eV per atom": {"r²SCAN": -1.3, "PBEsol": -1.29, "RPBE": -1.07, "optB86b-vdW": -1.28}, "r²SCAN mean Bader charges, e": {"Ti": 1.36, "Al": -0.84, "N": -1.88}}, "sites": {"on the Ti site": {"solution energy, eV": {"against pure Ti": {"r²SCAN": 3.69, "PBEsol": 3.71, "RPBE": 3.62, "optB86b-vdW": 3.69}}, "agreement": "r²SCAN, PBEsol, RPBE and optB86b-vdW put it from 3.62 to 3.71 eV, a spread of 2% of r²SCAN's value.", "in r²SCAN": {"guest's nearest atoms' distances, Å": {"N": [2.51, 2.51, 2.51], "Al": [2.69, 2.69, 2.69], "Ti": [3.02, 3.02, 3.03, 3.03, 3.03, 3.03]}, "guest's Bader charge, e": -0.32, "guest's Bader volume, Å³": 21.1, "guest's moment, μB": 0.0, "relaxation volume, Å³": 7.0, "those distances in the perfect crystal, Å": {"N": [2.08, 2.08, 2.08]}, "guest's distance from the site, Å": 0.56, "largest move of a host atom, Å": 0.32, "strain energy of the fixed cell, eV": 0.02, "atoms around the guest (x y z from it, Å)": "N -1.53 -0.88 1.79; N 1.53 -0.89 1.79; N 0.00 1.77 1.79; Al 1.75 1.01 -1.78; Al 0.00 -2.02 -1.78; Al -1.75 1.01 -1.78; Ti -1.49 -2.56 0.59; Ti -2.96 -0.01 0.59; Ti 2.97 -0.01 0.59; Ti 1.47 2.58 0.59; Ti 1.49 -2.56 0.59; Ti -1.47 2.58 0.59; Ti 1.47 0.85 2.88; Ti 0.00 -1.71 2.88; Ti -1.48 0.85 2.88"}}, "on the Al site": {"solution energy, eV": {"against pure Al": {"r²SCAN": 0.42, "PBEsol": 0.35, "RPBE": 0.56, "optB86b-vdW": 0.46}}, "agreement": "r²SCAN, PBEsol, RPBE and optB86b-vdW put it from 0.35 to 0.56 eV, a spread of 50% of r²SCAN's value.", "in r²SCAN": {"guest's nearest atoms' distances, Å": {"Ti": [2.86, 2.86, 2.86, 2.86, 2.86, 2.86], "Al": [3.03, 3.03, 3.03, 3.03, 3.03, 3.03]}, "guest's Bader charge, e": -1.18, "guest's Bader volume, Å³": 25.1, "guest's moment, μB": 0.0, "relaxation volume, Å³": 5.0, "those distances in the perfect crystal, Å": {"Ti": [2.82, 2.82, 2.82, 2.82, 2.82, 2.82], "Al": [2.98, 2.98, 2.98, 2.98, 2.98, 2.98]}, "guest's distance from the site, Å": 0.0, "largest move of a host atom, Å": 0.05, "strain energy of the fixed cell, eV": 0.01, "atoms around the guest (x y z from it, Å)": "Ti -1.50 -0.87 -2.27; Ti -1.50 -0.87 2.27; Ti 0.00 1.74 -2.27; Ti 1.51 -0.87 -2.27; Ti 1.51 -0.87 2.27; Ti 0.00 1.74 2.27; Al -3.03 0.00 0.00; Al -1.52 -2.62 0.00; Al 1.51 2.63 0.00; Al 3.03 0.00 0.00; Al 1.52 -2.62 0.00; Al -1.51 2.63 0.00"}}, "on the N site": {"solution energy, eV": {"against pure N": {"r²SCAN": 10.86, "PBEsol": 10.61, "RPBE": 9.83, "optB86b-vdW": 10.5}}, "agreement": "r²SCAN, PBEsol, RPBE and optB86b-vdW put it from 9.83 to 10.86 eV, a spread of 9% of r²SCAN's value.", "in r²SCAN": {"guest's nearest atoms' distances, Å": {"Ti": [2.42, 2.42, 2.42, 2.42, 2.42, 2.42], "N": [3.03, 3.03, 3.03, 3.04, 3.04, 3.04]}, "guest's Bader charge, e": -1.03, "guest's Bader volume, Å³": 20.4, "guest's moment, μB": 0.0, "relaxation volume, Å³": 27.5, "those distances in the perfect crystal, Å": {"Ti": [2.08, 2.08, 2.08, 2.08, 2.08, 2.08]}, "guest's distance from the site, Å": 0.0, "largest move of a host atom, Å": 0.35, "strain energy of the fixed cell, eV": 0.24, "atoms around the guest (x y z from it, Å)": "Ti 0.00 2.03 1.32; Ti 0.00 -2.03 -1.32; Ti 1.76 -1.01 1.32; Ti -1.76 1.02 -1.32; Ti -1.76 -1.02 1.32; Ti 1.76 1.02 -1.32; N -1.52 2.63 0.00; N -3.03 0.00 0.00; N -1.52 -2.63 0.00; N 1.52 -2.63 0.00; N 1.52 2.63 0.00; N 3.04 0.00 0.00"}}, "added, as an interstitial": {"solution energy, eV": {"r²SCAN": 2.52, "PBEsol": 2.58, "RPBE": 2.66, "optB86b-vdW": 2.55}, "agreement": "r²SCAN, PBEsol, RPBE and optB86b-vdW put it from 2.52 to 2.66 eV, a spread of 6% of r²SCAN's value.", "in r²SCAN": {"form": "The guest is on a site of Al, 0.02 Å from its centre. Empty or shared site: Al (3.0 Å from the guest). An atom of Al (3.4 Å from the guest) lies off the sites, 2.31 Å from an atom of Al. An atom of Al (3.4 Å from the guest) lies off the sites, 2.31 Å from an atom of Al.", "guest's nearest atoms' distances, Å": {"Ti": [2.84, 2.84, 2.85, 2.85, 2.86, 2.86], "Al": [3.0, 3.0, 3.03, 3.08, 3.16, 3.38, 3.4]}, "guest's moment, μB": 0.0, "relaxation volume, Å³": 17.2, "atoms around the guest (x y z from it, Å)": "Ti 0.01 -1.76 -2.22; Ti 0.01 -1.76 2.22; Ti -1.50 0.85 -2.27; Ti -1.50 0.85 2.27; Ti 1.52 0.85 2.27; Ti 1.52 0.85 -2.27; Al 1.52 2.59 0.00; Al -1.49 2.60 0.00; Al -3.03 -0.01 0.00; Al 3.08 0.06 0.00; Al 2.06 -2.40 0.00; Al -0.03 -3.38 0.00; Al -2.20 -2.59 0.00", "strain energy of the fixed cell, eV": 0.09}}}, "run_times": ["r²SCAN relaxation of the perfect supercell, in our DFT code (128 atoms): 70 s on 16 vCPUs (AMD EPYC).", "r²SCAN single points at the full cutoff, on the fine mesh with a search for lower electronic states, and on the coarse mesh, in our DFT code (128 atoms): 373 s on 32 vCPUs (AMD EPYC).", "single points in PBEsol, RPBE, optB86b-vdW, in our DFT code (128 atoms): 147 s on 8 vCPUs (AMD EPYC).", "relaxations of a reference crystal or molecule in each functional, in our DFT code, 10 runs (1 to 8 atoms): 6 to 39 s each on 8 vCPUs (AMD EPYC, Intel Xeon).", "a search for single sites' forms with the learned potential PET-OMat-S 1.0, which only proposes structures, 3 runs (128 atoms): 65 to 102 s each on 4 vCPUs (Intel Xeon).", "r²SCAN relaxations of one site, in our DFT code, 3 runs (128 atoms): 104 to 111 s each on 8 vCPUs (AMD EPYC 9755).", "r²SCAN single points at the full cutoff, on the fine mesh with a search for lower electronic states, and on the coarse mesh, in our DFT code, 7 runs (128 to 129 atoms): 36 to 67 s each on one H100.", "single points in PBEsol, RPBE, optB86b-vdW, in our DFT code, 4 runs (128 to 129 atoms): 12 to 48 s each on one H100.", "a search for forms and paths with the learned potential PET-OMat-S 1.0, which only proposes structures, 2 runs (129 atoms): 1,907 to 2,571 s each on 8 vCPUs (AMD EPYC).", "a stretch of the search for the lowest path, which is many r²SCAN relaxations and elastic bands, in our DFT code (129 atoms): 896 s on one H100."]}